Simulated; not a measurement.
{"property": "energy of slip along a plane", "host": "AlP", "host_structure": "zinc-blende", "slip": "slip by 1/2[1 -1 0] on (1 1 1), in the glide set", "series": ["The slip by 1/2[1 -1 0] on (1 1 1), in the glide set in zinc-blende crystals", "Slip in zinc-blende AlP"], "definition": "It's the generalised stacking-fault energy: the excess over the perfect crystal, for each unit of area, as the crystal above a plane slips on that below. Its highest value is the unstable fault energy, and isn't a dislocation's Peierls barrier. On the straight path the atoms and the cell relax only along the normal. Its second half mirrors its first. On the free path they also relax sideways, at right angles to the vector. No atom relaxes along the vector, and the plane keeps its smallest cell, so a lower route may exist.", "method": "r²SCAN, with plane waves and PAW, in a leaning periodic cell of 14 atoms with no vacuum, and one slip plane in its 22 Å. The learned potential PET-MAD mapped 143 shifts, up to 1.4 Å to either side of the straight path. Its lowest route gave the free path's starts. The plane waves faded out smoothly about a cutoff of 300 eV, with Gaussian smearing of 0.05 eV, and energies are taken to zero width. It was relaxed on 7×7×1 k-points, and its energy is on 12×12×1. The DFT code's search for lower electronic states ran on each final structure, and included magnetic ones. HSE06, PBEsol and LDA repeated the highest points as single points on r²SCAN's structures, at 300, 300 and 300 eV. The structures were scaled by 0.998 for PBEsol and 0.992 for LDA, which brings the pure host to that functional's own volume. HSE06 took the coarser mesh, and its energies add r²SCAN's change from that to the finer one. There is no spin–orbit coupling, and no vibration or temperature. Neighbours are listed out to 2.89 Å, or to 1.22 times the nearest one's distance if that is more.", "known_errors": "The energy of slip hasn't been checked against measurements. Cells half as long again moved six curves' tops by 0.3% on average. A search on a wider grid, with about four times the points, found no lower unbroken path for any of 20 curves drawn at random.", "geometry_r2SCAN": {"vector_in_the_printed_cells_ang": [1.937, -3.355, 0.0], "its_length_ang": 3.874, "gap_between_the_atomic_planes_ang": 0.791}, "straight_path": {"highest_energy_mJ_per_m2": {"r2SCAN": 4408, "HSE06": 4514, "PBEsol": 4144, "LDA": 4246}, "agreement": "The methods agree on the sign. They span 370, or 9% of their mean size.", "its_share_of_the_vector": 0.5, "steepest_slope_r2SCAN_GPa": 41.43, "curve_r2SCAN": {"share_of_the_vector": [0.071, 0.143, 0.214, 0.286, 0.357, 0.429, 0.5], "energy_mJ_per_m2": [426, 1453, 2553, 3407, 3977, 4302, 4408], "restoring_stress_GPa": [29.19, 41.39, 36.03, 25.7, 15.77, 7.6, 0.0], "expansion_along_the_normal_ang": [0.07, 0.24, 0.42, 0.58, 0.71, 0.78, 0.8], "gap_on_the_mesh_eV": [1.4, 0.47, 0.0, 0.0, 0.0, 0.0, 0.0], "shortest_distance_across_the_plane_ang": ["P–Al 2.18", "P–Al 2.08", "P–Al 2.04", "P–Al 2.04", "P–Al 2.05", "P–Al 2.05", "P–Al 2.05"]}, "at_the_highest_point_r2SCAN": {"on_the_coarser_mesh_mJ_per_m2": 4422, "nearest_inequivalent_atoms": [{"element": "P", "height_ang": -3.97, "neighbours_ang": "1 Al at 2.366, 3 Al at 2.371", "bader_charge_e": -2.19}, {"element": "Al", "height_ang": -3.18, "neighbours_ang": "1 P at 2.319, 3 P at 2.371", "bader_charge_e": 2.23}, {"element": "P", "height_ang": -0.86, "neighbours_ang": "1 Al at 2.054, 1 Al at 2.319", "bader_charge_e": -1.77}, {"element": "Al", "height_ang": 0.86, "neighbours_ang": "1 P at 2.054, 1 P at 2.311", "bader_charge_e": 1.83}, {"element": "P", "height_ang": 3.17, "neighbours_ang": "1 Al at 2.311, 3 Al at 2.375", "bader_charge_e": -2.28}, {"element": "Al", "height_ang": 3.97, "neighbours_ang": "1 P at 2.351, 3 P at 2.375", "bader_charge_e": 2.21}], "cell_ang": [[3.874, 0.0, 0.0], [1.937, 3.355, 0.0], [-0.968, -0.559, 22.945]], "atoms_ang": ["Al 1.937 1.118 0.499", "P 1.937 1.118 2.862", "Al 3.874 2.236 3.662", "P 3.874 2.236 6.028", "Al 0.000 0.000 6.816", "P 0.000 0.000 9.135", "Al 4.842 2.796 10.858", "P 4.842 2.796 13.170", "Al 0.968 0.559 13.969", "P 0.968 0.559 16.320", "Al 2.905 1.677 17.124", "P 2.905 1.677 19.481", "Al 4.842 2.796 20.282", "P 4.842 2.796 22.644"]}}, "free_path": {"highest_energy_mJ_per_m2": {"r2SCAN": 1472, "HSE06": 1481, "PBEsol": 1423, "LDA": 1463}, "agreement": "The methods agree on the sign. They span 58, or 4% of their mean size.", "its_share_of_the_vector": 0.25, "curve_r2SCAN": {"share_of_the_vector": [0.071, 0.143, 0.214, 0.25, 0.286, 0.357, 0.429, 0.5, 0.571, 0.643, 0.714, 0.786, 0.857, 0.929], "energy_mJ_per_m2": [382, 1037, 1423, 1472, 1424, 1044, 399, 22.2, 399, 1044, 1424, 1423, 1037, 382], "restoring_stress_GPa": [23.49, 20.41, 7.04, 0.02, -6.93, -20.15, -23.17, 0.0, 23.17, 20.15, 6.93, -7.04, -20.41, -23.5], "expansion_along_the_normal_ang": [0.06, 0.17, 0.23, 0.24, 0.23, 0.16, 0.07, 0.02, 0.07, 0.16, 0.23, 0.23, 0.17, 0.06], "move_to_the_side_ang": [-0.09, -0.27, -0.48, -0.59, -0.69, -0.88, -1.04, -1.11, -1.04, -0.88, -0.69, -0.48, -0.27, -0.09], "gap_on_the_mesh_eV": [1.37, 0.57, 0.26, 0.26, 0.32, 0.68, 1.47, 2.05, 1.47, 0.68, 0.32, 0.26, 0.57, 1.37], "shortest_distance_across_the_plane_ang": ["P–Al 2.23", "P–Al 2.19", "P–Al 2.21", "P–Al 2.22", "P–Al 2.21", "P–Al 2.19", "P–Al 2.23", "P–Al 2.37", "P–Al 2.23", "P–Al 2.19", "P–Al 2.21", "P–Al 2.21", "P–Al 2.19", "P–Al 2.23"]}, "at_the_highest_point_r2SCAN": {"on_the_coarser_mesh_mJ_per_m2": 1482, "nearest_inequivalent_atoms": [{"element": "P", "height_ang": -3.68, "neighbours_ang": "1 Al at 2.365, 3 Al at 2.373", "bader_charge_e": -2.2}, {"element": "Al", "height_ang": -2.88, "neighbours_ang": "1 P at 2.343, 3 P at 2.373", "bader_charge_e": 2.22}, {"element": "P", "height_ang": -0.54, "neighbours_ang": "2 Al at 2.220, 1 Al at 2.343", "bader_charge_e": -2.17}, {"element": "Al", "height_ang": 0.54, "neighbours_ang": "2 P at 2.220, 1 P at 2.347", "bader_charge_e": 2.17}, {"element": "P", "height_ang": 2.89, "neighbours_ang": "1 Al at 2.347, 3 Al at 2.371", "bader_charge_e": -2.24}, {"element": "Al", "height_ang": 3.68, "neighbours_ang": "1 P at 2.365, 3 P at 2.371", "bader_charge_e": 2.22}], "cell_ang": [[3.874, 0.0, 0.0], [1.937, 3.355, 0.0], [1.908, -0.017, 22.375]], "atoms_ang": ["Al 1.942 1.121 0.300", "P 1.942 1.121 2.664", "Al 3.878 2.239 3.463", "P 3.873 2.236 5.828", "Al 3.871 -0.001 6.622", "P 3.849 -0.014 8.965", "Al 3.849 3.340 10.050", "P 3.849 3.340 12.396", "Al 3.848 1.103 13.185", "P 3.851 1.105 15.550", "Al 5.788 2.224 16.349", "P 5.788 2.223 18.713", "Al 3.851 3.341 19.512", "P 1.913 -0.014 21.876"]}}, "perfect_crystal_r2SCAN": {"space_group": "F-43m (216)", "unstrained_cell_to_which_the_indices_refer": {"a_ang": 5.478, "b_ang": 5.478, "c_ang": 5.478, "alpha": 90.0, "beta": 90.0, "gamma": 90.0}, "bulk_modulus_at_fixed_shape_and_sites_GPa": 90, "unstrained_gap_eV": 1.92, "atoms": [{"element": "Al", "neighbours_ang": "4 P at 2.372", "bader_charge_e": 2.21}, {"element": "P", "neighbours_ang": "4 Al at 2.372", "bader_charge_e": -2.21}]}, "run_times": ["r²SCAN relaxation of the perfect crystal, in the DFT code (2 atoms): 7 s on 8 vCPUs (AMD EPYC).", "a search of paths of slip on the learned potential PET-MAD (8 atoms): 29 s on 16 vCPUs (AMD EPYC).", "r²SCAN single points of the perfect crystal, in the DFT code (14 atoms): 28 s on 8 vCPUs (AMD EPYC 9755).", "r²SCAN relaxations and single points along a slip, in the DFT code, 4 runs (14 atoms): 32 to 300 s each on 16 vCPUs (AMD EPYC, Intel Xeon 6975P-C).", "HSE06 single points on r²SCAN's structures, in the DFT code (14 atoms): 94 s on 16 vCPUs (Intel Xeon 6975P-C).", "PBEsol search for the perfect crystal's volume, in the DFT code (2 atoms): 6 s on 8 vCPUs (Intel Xeon).", "PBEsol single points on r²SCAN's structures, in the DFT code (14 atoms): 27 s on 16 vCPUs (AMD EPYC).", "LDA search for the perfect crystal's volume, in the DFT code (2 atoms): 8 s on 8 vCPUs (Intel Xeon).", "LDA single points on r²SCAN's structures, in the DFT code (14 atoms): 25 s on 16 vCPUs (AMD EPYC 9755)."]}